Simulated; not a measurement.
{"material": "amorphous As₂₇Ga₁₀Ge₆S₃₂.₅Se₂₄.₅", "family": "chalcogenide glasses", "design": {"Ge": 6, "As": 27, "Sb": 0, "Si": 0, "Ga": 10, "chalcogens": {"S": 57, "Se": 43}}, "nominal_atomic_percent": {"As": 27, "Ga": 10, "Ge": 6, "S": 32.49, "Se": 24.51}, "method": "One small cell of this glass, which a learned potential quenched from the melt. r²SCAN-D3 in the DFT code relaxed the atoms without spin, in a cell whose volume the potential had set, and HSE06 was run on the result. A gap lies between a cell's highest filled and lowest empty levels at Γ. The gap without tail states leaves about four orbitals per hundred atoms out of each band. The formation energy is from the elements' crystals, with no correction. The quench is many orders of magnitude faster than any real melt's, and the glass has no hydrogen or pores, so a deposited film may be denser or lighter. This composition may crystallise or unmix when it is really melted. In tests r²SCAN-D3 lowered the potential's resting cells by 20 to 75 meV/atom, so the potential's structures are approximate.", "check_against_measurements": "None of these values has been checked against measurements.", "atoms_in_the_cell": {"As": 22, "Ga": 8, "Ge": 5, "S": 26, "Se": 20}, "shows_crystalline_order": false, "formation_energy_ev_per_atom": -0.221, "r2scan_gap_ev": 0.993, "r2scan_gap_without_tail_states_ev": 1.803, "hse06_gap_ev": 1.461, "hse06_gap_without_tail_states_ev": 2.342, "relaxation": {"converged": true, "steps": 23, "energy_change_ev": -3.992, "largest_force_left_ev_per_angstrom": 0.056}, "structure_from_the_learned_potential": {"cubic_cell_side_angstrom": 13.03, "positions_angstrom": {"As": [[6.713, 7.295, 4.023], [11.216, 5.118, 7.851], [6.779, 13.013, 2.261], [1.006, 1.193, 2.622], [0.391, 6.101, 7.165], [1.624, 4.317, 0.876], [3.158, 8.029, 0.927], [12.762, 10.56, 5.103], [2.47, 10.491, 0.643], [12.893, 0.014, 5.479], [2.793, 7.88, 9.162], [0.316, 10.022, 7.524], [2.136, 6.701, 12.131], [10.295, 6.097, 5.738], [3.261, 1.227, 9.862], [12.685, 8.643, 1.22], [7.484, 2.65, 10.204], [7.197, 1.056, 12.277], [9.718, 0.82, 12.108], [4.991, 4.765, 3.14], [8.519, 10.522, 12.706], [10.68, 7.428, 2.275]], "Ga": [[7.661, 8.403, 7.308], [3.819, 10.86, 10.927], [4.932, 3.772, 12.16], [0.861, 2.96, 8.117], [5.859, 5.978, 9.643], [8.938, 6.146, 10.039], [7.019, 11.705, 5.623], [12.493, 0.134, 9.148]], "Ge": [[5.737, 1.646, 4.553], [12.597, 2.784, 11.298], [9.298, 7.599, 0.225], [9.195, 12.659, 10.01], [10.328, 10.278, 5.327]], "S": [[1.887, 0.243, 4.49], [5.597, 0.362, 6.325], [7.408, 7.799, 9.616], [5.112, 5.969, 11.8], [7.685, 4.623, 8.776], [10.928, 11.543, 9.286], [6.704, 11.09, 3.431], [5.123, 2.839, 9.968], [10.316, 2.713, 10.995], [12.594, 3.504, 0.394], [1.273, 4.295, 6.293], [10.993, 6.742, 9.37], [2.807, 1.821, 7.801], [5.084, 3.691, 5.155], [7.333, 8.691, 0.37], [0.682, 4.216, 10.033], [10.239, 9.203, 11.985], [1.66, 10.609, 11.585], [4.492, 6.788, 4.022], [7.146, 5.414, 2.84], [4.561, 8.948, 9.993], [1.149, 12.022, 8.01], [7.262, 6.515, 6.074], [11.92, 1.877, 7.85], [0.329, 0.713, 11.196], [7.776, 1.555, 3.627]], "Se": [[10.234, 3.886, 5.087], [11.794, 0.88, 3.489], [6.048, 10.052, 7.025], [9.53, 9.295, 3.278], [9.332, 12.345, 5.857], [4.577, 12.385, 9.286], [7.55, 11.01, 10.538], [1.48, 3.5, 3.197], [9.14, 5.498, 12.309], [2.482, 9.113, 7.05], [12.874, 7.302, 12.233], [4.045, 6.102, 8.12], [8.18, 1.125, 8.483], [2.981, 2.625, 12.947], [4.704, 11.211, 0.095], [4.526, 0.762, 2.724], [6.88, 3.098, 0.393], [9.968, 8.97, 7.259], [12.51, 6.912, 5.075], [1.416, 7.669, 2.544]]}}, "structure_relaxed_by_dft": {"cubic_cell_side_angstrom": 13.03, "positions_angstrom": {"As": [[6.615, 7.28, 4.294], [10.874, 5.052, 7.333], [6.704, 12.926, 2.141], [0.715, 1.915, 2.896], [0.076, 6.178, 7.188], [1.747, 4.307, 0.567], [3.196, 8.225, 0.793], [12.88, 9.877, 5.445], [2.179, 10.564, 0.322], [12.53, 0.56, 5.58], [2.668, 7.653, 9.224], [0.462, 9.858, 7.835], [2.15, 6.643, 12.226], [9.989, 6.771, 5.69], [3.317, 0.881, 9.676], [12.856, 8.601, 1.385], [7.257, 2.264, 9.979], [7.419, 1.118, 12.286], [9.922, 0.937, 12.01], [4.948, 4.747, 3.334], [8.725, 10.59, 12.757], [10.727, 7.527, 2.387]], "Ga": [[7.624, 8.154, 7.528], [3.724, 10.763, 10.747], [4.972, 3.512, 12.239], [1.143, 3.064, 7.899], [5.66, 6.098, 10.041], [8.93, 5.884, 10.307], [6.962, 11.487, 5.462], [12.593, 0.019, 9.021]], "Ge": [[5.762, 1.552, 4.492], [12.635, 2.814, 11.116], [9.373, 7.689, 0.282], [9.266, 12.615, 10.024], [10.419, 10.1, 5.629]], "S": [[1.571, 1.044, 4.817], [5.647, 0.17, 6.177], [7.435, 7.579, 9.791], [5.127, 5.733, 12.194], [7.434, 4.416, 9.292], [10.948, 11.516, 9.174], [6.695, 10.995, 3.245], [5.022, 2.64, 10.007], [10.376, 2.809, 10.805], [12.666, 3.659, 0.172], [1.285, 4.575, 6.204], [10.91, 6.064, 9.349], [2.927, 1.714, 7.656], [5.222, 3.547, 5.262], [7.47, 8.839, 0.457], [0.854, 4.148, 9.883], [10.445, 9.224, 12.089], [1.491, 10.595, 11.221], [4.462, 6.617, 4.539], [7.05, 5.535, 2.902], [4.295, 8.562, 10.547], [1.141, 12.002, 7.773], [7.606, 6.233, 6.2], [12.179, 1.82, 7.577], [0.208, 0.701, 11.095], [7.772, 1.382, 3.504]], "Se": [[10.593, 5.416, 3.287], [11.565, 2.022, 3.898], [6.019, 9.609, 6.677], [9.502, 9.286, 3.515], [9.307, 12.15, 5.801], [4.605, 12.072, 8.987], [7.628, 11.012, 10.663], [1.493, 4.263, 2.957], [9.239, 5.506, 12.633], [2.609, 8.987, 7.216], [12.898, 7.157, 12.466], [4.067, 5.925, 8.324], [8.158, 0.871, 8.295], [2.961, 2.42, 12.916], [4.339, 11.525, 12.947], [4.515, 0.831, 2.632], [6.998, 3.043, 0.45], [10.004, 8.666, 7.51], [12.685, 7.475, 5.122], [1.694, 7.811, 2.618]]}}, "run_times": ["a learned potential's quench at 0.5 K/ps in LAMMPS, 4 melts to a run, 4 runs (400 atoms): 6,231 to 7,276 s each on 4 vCPUs (AMD EPYC).", "a learned potential's quench of 6 small cells in LAMMPS (81 atoms): 294 s on 4 vCPUs (AMD EPYC).", "r²SCAN-D3 relaxation, 6 runs (81 to 82 atoms): 102 to 262 s each on 16 vCPUs (AMD EPYC).", "r²SCAN-D3 single point, 6 runs (81 to 82 atoms): 8 to 27 s each on 16 vCPUs (AMD EPYC, Intel Xeon).", "HSE06 single point, 6 runs (81 to 82 atoms): 19 to 78 s each on 16 vCPUs (AMD EPYC, Intel Xeon)."]}